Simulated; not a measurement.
{"material": "Fm-3m SrCl₂(111) on I4₁/a SrAu₂O₄(110)", "family": "junctions of semiconductors and insulators", "design": {"substrate": "SrAu2O4", "film": "SrCl2", "fit": 1}, "method": "One abrupt interface between two stoichiometric slabs in vacuum, at 0 K, with the film strained to the substrate. Indices are on the axes of each space group's standard setting. Each crystal was relaxed beforehand in r²SCAN+rVV10 in VASP. The learned potential PET-MAD ranked its faces and endings, and with D3 chose the arrangement, and but for magnetic metals and some other magnets set the film's thinning and inner displacements and each slab's far face, which DFT holds as they are. r²SCAN+rVV10 in our DFT code (PAW, 480 eV, dipole correction) relaxed up to 6 Å on each side of the interface, and the same atoms of each slab alone, for up to three pairs of endings. The values are those of the pair with the highest work of separation less the cost of its two cuts, which is the potential's less what the bare slabs gain in DFT. Band edges are those of the unstrained bulk crystals in HSE06, plus any spin–orbit shift from r²SCAN in VASP, lined up by the atoms' potentials in each slab's middle, and followed to the interface along any field there.", "check_against_measurements": {"summary": "The valence offsets were compared with published measurements on 103 pairs, whatever face was measured, and the conduction offsets on 40, many of them derived from measured gaps. They were 0.91 and 0.93 eV off (root mean square). Half of the valence offsets were within 0.38 eV, but 19 missed by over 1 eV, and the worst by 3.9 eV. Sorted afterwards, those with a face that is said to be made neutral by a partly filled plane, or with a warning of a field, did no better than predicting no change, and those with a gap of over 6 eV were about 1.2 eV off. The work and the dipole are unchecked. About a fifth of the library was added after this comparison: most of its magnets, ordered alloys and semimetals, every crystal of over 24 atoms, and those with Pr, Nd or a noble gas.", "properties": {"valence offset": {"bar": "missed, with a mean error in a change of 0.92 eV, against a bar of 0.35 and 1.76 for predicting no change", "least_change_taken_as_resolved": "0.95 eV"}, "conduction offset": {"bar": "missed, with a mean error in a change of 0.70 eV, against a bar of 0.35 and 1.42 for predicting no change", "least_change_taken_as_resolved": "0.95 eV"}}}, "known_limit": "Our DFT code often warns that a k-mesh, which is shifted off Γ, lacks the crystal's symmetry. For 107 bulk crystals with that warning, the HSE06 gaps were within 0.1 eV of VASP's. Its effect on the slabs is untested.", "warnings": ["Nothing tests how far the two crystals would react in time, or whether this interface could be grown. Other faces, endings or oxygen contents can give very different values."], "caution": "Some of these results are doubtful; see the notes after them.", "substrate": {"formula": "SrAu2O4", "space_group": "I4_1/a", "lattice_lengths_A": [6.176, 6.176, 10.201], "face": "(110)", "cells_in_the_ending": 1, "outer_planes_before_relaxing": "Au, O₂ at 0.7 Å, SrO at 1.2 Å, O at 1.7 Å (the cut goes through a plane of Au₂, and leaves it partly filled, with Au)", "on_the_relaxed_bare_face": "each element's outermost atom lies at a depth of 0.0 Å for Au, 0.1 Å for O and 0.8 Å for Sr", "hse06_gap_eV": 3.13, "r2scan_rvv10_gap_without_spin_orbit_coupling_eV": 1.93, "spin_orbit_coupling_included": true, "bare_ionisation_energy_eV": 6.53, "bare_electron_affinity_eV": 3.4}, "film": {"formula": "SrCl2", "space_group": "Fm-3m", "lattice_lengths_A": [6.962, 6.962, 6.962], "face": "(111)", "cells_in_the_ending": 1, "outer_planes_before_relaxing": "Cl, Sr at 1.0 Å, Cl at 2.0 Å", "on_the_relaxed_bare_face": "each element's outermost atom lies at a depth of 0.0 Å for Cl and 1.0 Å for Sr", "note": "The lattice lengths are the unstrained crystal's, and the bare levels the strained film's.", "hse06_gap_eV": 6.65, "r2scan_rvv10_gap_without_spin_orbit_coupling_eV": 5.85, "spin_orbit_coupling_included": true, "bare_ionisation_energy_eV": 7.95, "bare_electron_affinity_eV": 1.31}, "fit": "4 cells of SrCl₂(111) on 2 of SrAu₂O₄(110), with [1-21] along [1-10], in 89.1 Å² and 186 atoms; the film is strained by +3.6% and +2.4% in the plane and −3.3% along its normal", "values": {"valence_offset_eV": -1.06, "conduction_offset_eV": 2.46, "work_of_separation_J_per_m2": 1.09, "shortest_distance_across_A": 2.31, "interface_dipole_eV": 0.37, "alignment": "straddling (type I), with the lower conduction edge in SrAu₂O₄ and the higher valence edge in SrAu₂O₄"}, "standard_errors": {}, "definitions": {"valence_offset_eV": "The film's valence edge less the substrate's.", "conduction_offset_eV": "The film's conduction edge less the substrate's.", "work_of_separation_J_per_m2": "The energy to part the interface into two relaxed slabs, with the film still strained.", "shortest_distance_across_A": "The shortest distance between an atom of the substrate and one of the film.", "interface_dipole_eV": "How far joining raises the film's levels against the substrate's, from where a common vacuum level puts them."}, "search": ["the learned potential PET-MAD, with D3's dispersion, relaxed 32 placings, and has a work of separation of 1.06 J/m² for this one", "SrAu₂O₄ ends, before relaxing and in one cell of its face, in Au, O₂ at 0.7 Å, SrO at 1.2 Å, O at 1.7 Å (the cut goes through a plane of Au₂, and leaves it partly filled, with Au)", "SrCl₂ ends, before relaxing and in one cell of its face, in Cl, Sr at 1.0 Å, Cl at 2.0 Å"], "other_endings": [], "bonding": "shortest distance across 2.31 Å (Cl–Au, the film's atom first); contacts within 1.17 times their covalent radii and 0.7 Å of both atoms' shortest: Cl–Au 3.4 per nm² at 2.31–2.43 Å, Sr–O 5.6 per nm² at 2.36–2.68 Å, Cl–Sr 2.2 per nm² at 2.89–2.93 Å", "structure": {"cell_A": [[5.68, 6.634, 0.0], [-7.749, 6.634, 0.0], [0.0, 0.0, 51.2]], "symbols": "Au O O Sr O O Au Au O O Sr O O Au Au O O Sr O O Au Au O O Sr O O Au Au O O Sr O O Au Au O O Sr O O Au Au O O Sr O O Au Au O O Sr O O Au Au O O Sr O O Au Au O O Sr O O Au Au O O Sr O O Au Au O O Sr O O Au Au O O Sr O O Au Au O O Sr O O Au Au O O Sr O O Au Au O O Sr O O Au Au O O Sr O O Au Au O O Sr O O Au Cl Sr Cl Cl Sr Cl Cl Sr Cl Cl Sr Cl Cl Sr Cl Cl Sr Cl Cl Sr Cl Cl Sr Cl Cl Sr Cl Cl Sr Cl Cl Sr Cl Cl Sr Cl Cl Sr Cl Cl Sr Cl Cl Sr Cl Cl Sr Cl Cl Sr Cl Cl Sr Cl Cl Sr Cl Cl Sr Cl", "substrate_atoms": 126, "positions_from_the_learned_potential_A": [[0.88, 2.78, 6.51], [-5.48, 8.14, 6.83], [-1.86, 9.2, 7.25], [5.56, 6.56, 7.66], [-3.56, 6.75, 7.89], [-3.28, 11.14, 8.31], [2.6, 4.98, 8.62], [-4.55, 8.32, 8.58], [0.69, 5.54, 9.09], [2.1, 3.19, 9.35], [-0.56, 3.36, 9.66], [-0.01, 0.77, 10.02], [-3.55, 8.39, 10.32], [-2.72, 6.64, 10.82], [-6.08, 6.64, 10.78], [-2.94, 11.52, 11.34], [2.31, 5.88, 11.59], [2.83, 3.32, 11.84], [0.24, 3.44, 12.18], [-6.14, 7.74, 12.47], [-0.26, 1.66, 12.98], [-0.78, 4.98, 12.98], [-3.16, 8.84, 13.48], [4.92, 6.51, 13.77], [-4.39, 6.63, 14.07], [2.84, 4.08, 14.36], [0.33, 5.08, 14.65], [1.16, 3.32, 15.16], [-3.23, 9.95, 15.16], [-5.76, 8.19, 15.67], [-1.55, 9.18, 15.96], [5.68, 6.63, 16.25], [-3.63, 6.75, 16.55], [-3.3, 11.06, 16.84], [2.58, 4.98, 17.34], [-4.65, 8.29, 17.34], [0.72, 5.52, 17.85], [2.08, 3.2, 18.14], [-0.52, 3.32, 18.43], [0.0, 0.77, 18.73], [-3.54, 8.39, 19.02], [-2.71, 6.63, 19.53], [0.64, 6.63, 19.53], [-2.92, 11.51, 20.03], [2.32, 5.87, 20.32], [-4.87, 9.94, 20.67], [0.29, 3.45, 20.88], [-6.12, 7.73, 21.21], [-0.24, 1.67, 21.66], [-0.75, 4.97, 21.68], [-3.15, 8.84, 22.31], [4.87, 6.54, 22.46], [-4.39, 6.61, 22.89], [2.9, 4.1, 23.23], [0.34, 5.05, 23.37], [1.16, 3.29, 23.88], [-3.17, 9.96, 24.05], [-5.78, 8.14, 24.38], [-1.46, 9.21, 24.83], [5.3, 6.54, 24.9], [-3.47, 6.78, 25.42], [-3.17, 11.03, 25.72], [-4.64, 8.23, 26.04], [-0.16, 9.42, 6.51], [1.24, 8.14, 6.83], [-0.82, 2.56, 7.25], [-1.15, 6.56, 7.66], [3.16, 6.75, 7.89], [-2.24, 4.5, 8.31], [-4.11, 4.98, 8.62], [2.17, 8.32, 8.58], [-6.02, 5.54, 9.09], [1.07, 9.82, 9.35], [-1.59, 9.99, 9.66], [-1.04, 7.41, 10.02], [3.17, 8.39, 10.32], [4.0, 6.64, 10.82], [0.64, 6.64, 10.78], [-1.9, 4.88, 11.34], [-4.41, 5.88, 11.59], [1.79, 9.95, 11.84], [-0.79, 10.07, 12.18], [0.57, 7.74, 12.47], [-1.29, 8.29, 12.98], [-1.81, 11.61, 12.98], [-2.12, 2.21, 13.48], [-1.79, 6.51, 13.77], [2.32, 6.63, 14.07], [-3.87, 4.08, 14.36], [-0.7, 11.71, 14.65], [0.13, 9.95, 15.16], [-2.2, 3.32, 15.16], [0.96, 8.19, 15.67], [-0.52, 2.55, 15.96], [-1.03, 6.63, 16.25], [3.08, 6.75, 16.55], [-2.27, 4.43, 16.84], [-4.13, 4.98, 17.34], [2.06, 8.29, 17.34], [-6.0, 5.52, 17.85], [1.05, 9.83, 18.14], [-1.55, 9.95, 18.43], [-1.03, 7.4, 18.73], [3.17, 8.39, 19.02], [4.0, 6.63, 19.53], [-6.07, 6.63, 19.53], [-1.88, 4.88, 20.03], [-4.39, 5.87, 20.32], [1.78, 9.96, 20.57], [-0.82, 10.08, 20.95], [0.56, 7.74, 21.2], [-1.31, 8.3, 21.73], [-1.84, 11.62, 21.73], [-2.1, 2.27, 22.05], [-1.81, 6.5, 22.45], [2.29, 6.59, 22.83], [-3.95, 4.12, 22.98], [-0.77, 11.75, 23.43], [0.13, 10.04, 23.94], [-2.26, 3.34, 23.74], [1.04, 8.3, 24.38], [-0.6, 2.49, 24.49], [-1.05, 6.72, 24.78], [2.51, 6.56, 25.68], [-2.91, 3.93, 25.57], [2.38, 8.52, 25.84], [-1.9, 2.12, 44.69], [4.78, 5.99, 43.68], [0.99, 1.57, 42.77], [4.76, 5.97, 40.75], [0.97, 1.54, 39.83], [-1.91, 2.1, 38.9], [0.97, 1.54, 36.87], [-1.91, 2.1, 35.94], [4.76, 5.97, 35.01], [-1.91, 2.1, 32.98], [4.76, 5.97, 32.05], [1.03, 1.45, 31.33], [4.73, 5.63, 29.12], [0.73, 1.37, 28.58], [-1.92, 1.97, 27.68], [-5.77, 5.44, 44.69], [0.9, 9.31, 43.68], [-2.89, 4.88, 42.77], [0.88, 9.28, 40.75], [-2.9, 4.86, 39.83], [-5.78, 5.42, 38.9], [-2.9, 4.86, 36.87], [-5.79, 5.41, 35.94], [0.89, 9.29, 35.01], [-5.79, 5.41, 32.98], [0.88, 9.28, 32.05], [-2.95, 5.08, 30.88], [0.74, 9.72, 28.88], [-3.26, 5.15, 27.55], [-6.13, 5.77, 26.97], [-0.99, 7.09, 44.69], [-0.0, 4.33, 43.68], [1.89, 6.54, 42.77], [-0.02, 4.31, 40.75], [1.87, 6.52, 39.83], [-1.01, 7.07, 38.9], [1.87, 6.52, 36.87], [-1.01, 7.07, 35.94], [-0.02, 4.31, 35.01], [-1.01, 7.07, 32.98], [-0.02, 4.31, 32.05], [1.89, 6.61, 31.01], [0.06, 4.09, 29.28], [2.02, 6.03, 27.98], [-0.79, 6.88, 27.6], [2.88, 3.78, 44.69], [-3.88, 7.65, 43.68], [-1.98, 9.86, 42.77], [-3.89, 7.63, 40.75], [-2.0, 9.84, 39.83], [2.87, 3.76, 38.9], [-2.0, 9.84, 36.87], [2.87, 3.76, 35.94], [-3.89, 7.63, 35.01], [2.86, 3.75, 32.98], [-3.89, 7.63, 32.05], [-2.04, 9.73, 31.17], [-3.94, 8.06, 28.42], [-1.8, 9.89, 27.31], [1.71, 3.34, 26.77]], "relaxed_positions_A": [[0.88, 2.78, 6.51], [-5.48, 8.14, 6.83], [-1.86, 9.2, 7.25], [5.56, 6.56, 7.66], [-3.56, 6.75, 7.89], [-3.28, 11.14, 8.31], [2.6, 4.98, 8.62], [-4.55, 8.32, 8.58], [0.69, 5.54, 9.09], [2.1, 3.19, 9.35], [-0.56, 3.36, 9.66], [-0.01, 0.77, 10.02], [-3.55, 8.39, 10.32], [-2.72, 6.64, 10.82], [-6.08, 6.64, 10.78], [-2.94, 11.52, 11.34], [2.31, 5.88, 11.59], [2.83, 3.32, 11.84], [0.24, 3.44, 12.18], [-6.14, 7.74, 12.47], [-0.26, 1.66, 12.98], [-0.78, 4.98, 12.98], [-3.16, 8.84, 13.48], [4.92, 6.51, 13.77], [-4.39, 6.63, 14.07], [2.84, 4.08, 14.36], [0.33, 5.08, 14.65], [1.16, 3.32, 15.16], [-3.23, 9.95, 15.16], [-5.76, 8.19, 15.67], [-1.55, 9.18, 15.96], [5.68, 6.63, 16.25], [-3.63, 6.75, 16.55], [-3.3, 11.06, 16.84], [2.58, 4.98, 17.34], [-4.65, 8.29, 17.34], [0.72, 5.52, 17.85], [2.08, 3.2, 18.14], [-0.52, 3.32, 18.43], [0.0, 0.77, 18.73], [-3.54, 8.39, 19.02], [-2.71, 6.63, 19.53], [0.64, 6.63, 19.53], [-2.92, 11.51, 20.03], [2.32, 5.87, 20.32], [-4.87, 9.94, 20.65], [0.29, 3.46, 20.87], [-6.11, 7.74, 21.2], [-0.22, 1.69, 21.63], [-0.75, 4.97, 21.68], [-3.12, 8.86, 22.32], [4.88, 6.56, 22.42], [-4.28, 6.63, 22.86], [2.91, 4.14, 23.19], [0.36, 5.04, 23.35], [1.2, 3.31, 23.85], [-3.16, 10.03, 24.01], [-5.68, 8.17, 24.33], [-1.45, 9.3, 24.81], [5.6, 6.62, 24.77], [-3.46, 6.78, 25.45], [-3.17, 11.2, 25.61], [-4.65, 8.22, 26.06], [-0.16, 9.42, 6.51], [1.24, 8.14, 6.83], [-0.82, 2.56, 7.25], [-1.15, 6.56, 7.66], [3.16, 6.75, 7.89], [-2.24, 4.5, 8.31], [-4.11, 4.98, 8.62], [2.17, 8.32, 8.58], [-6.02, 5.54, 9.09], [1.07, 9.82, 9.35], [-1.59, 9.99, 9.66], [-1.04, 7.41, 10.02], [3.17, 8.39, 10.32], [4.0, 6.64, 10.82], [0.64, 6.64, 10.78], [-1.9, 4.88, 11.34], [-4.41, 5.88, 11.59], [1.79, 9.95, 11.84], [-0.79, 10.07, 12.18], [0.57, 7.74, 12.47], [-1.29, 8.29, 12.98], [-1.81, 11.61, 12.98], [-2.12, 2.21, 13.48], [-1.79, 6.51, 13.77], [2.32, 6.63, 14.07], [-3.87, 4.08, 14.36], [-0.7, 11.71, 14.65], [0.13, 9.95, 15.16], [-2.2, 3.32, 15.16], [0.96, 8.19, 15.67], [-0.52, 2.55, 15.96], [-1.03, 6.63, 16.25], [3.08, 6.75, 16.55], [-2.27, 4.43, 16.84], [-4.13, 4.98, 17.34], [2.06, 8.29, 17.34], [-6.0, 5.52, 17.85], [1.05, 9.83, 18.14], [-1.55, 9.95, 18.43], [-1.03, 7.4, 18.73], [3.17, 8.39, 19.02], [4.0, 6.63, 19.53], [-6.07, 6.63, 19.53], [-1.88, 4.88, 20.03], [-4.39, 5.87, 20.32], [1.79, 9.96, 20.57], [-0.81, 10.08, 20.94], [0.57, 7.75, 21.2], [-1.29, 8.31, 21.74], [-1.82, 11.63, 21.7], [-2.07, 2.3, 22.03], [-1.74, 6.51, 22.51], [2.29, 6.61, 22.77], [-3.87, 4.12, 23.0], [-0.69, 11.82, 23.36], [0.15, 10.1, 23.89], [-2.23, 3.27, 23.77], [1.0, 8.35, 24.24], [-0.53, 2.47, 24.5], [-0.86, 6.73, 24.88], [1.65, 6.51, 25.84], [-2.86, 3.74, 25.61], [2.17, 8.41, 25.83], [-2.01, 2.07, 44.71], [4.67, 5.95, 43.7], [0.88, 1.52, 42.78], [4.65, 5.92, 40.76], [0.86, 1.5, 39.84], [-2.02, 2.05, 38.91], [0.86, 1.5, 36.88], [-2.02, 2.05, 35.96], [4.65, 5.92, 35.03], [-2.02, 2.05, 33.0], [4.65, 5.92, 32.07], [0.92, 1.42, 31.31], [4.61, 5.54, 29.12], [0.59, 1.33, 28.57], [-2.12, 1.69, 27.66], [-5.88, 5.39, 44.71], [0.79, 9.26, 43.7], [-3.0, 4.84, 42.78], [0.77, 9.24, 40.76], [-3.01, 4.82, 39.84], [-5.89, 5.37, 38.91], [-3.01, 4.82, 36.88], [-5.9, 5.37, 35.96], [0.78, 9.24, 35.03], [-5.9, 5.37, 33.0], [0.77, 9.24, 32.07], [-3.08, 5.04, 30.92], [0.66, 9.71, 28.84], [-3.28, 5.1, 27.52], [-6.14, 5.76, 27.0], [-1.1, 7.05, 44.71], [-0.11, 4.29, 43.7], [1.78, 6.5, 42.78], [-0.13, 4.26, 40.76], [1.77, 6.48, 39.84], [-1.12, 7.03, 38.91], [1.76, 6.47, 36.88], [-1.12, 7.03, 35.96], [-0.13, 4.27, 35.03], [-1.12, 7.03, 33.0], [-0.13, 4.26, 32.07], [1.76, 6.53, 31.07], [-0.22, 4.01, 29.26], [1.76, 5.97, 28.14], [-1.01, 6.95, 27.75], [2.77, 3.73, 44.71], [-3.98, 7.6, 43.7], [-2.09, 9.82, 42.78], [-4.0, 7.58, 40.76], [-2.11, 9.79, 39.84], [2.76, 3.71, 38.91], [-2.11, 9.79, 36.88], [2.76, 3.71, 35.96], [-4.0, 7.58, 35.03], [2.76, 3.71, 33.0], [-4.0, 7.58, 32.07], [-2.13, 9.68, 31.19], [-4.01, 8.06, 28.39], [-1.9, 9.94, 27.28], [1.67, 3.31, 26.8]], "largest_force_eV_per_A": 0.033}, "notes_on_the_results": {"warnings": ["The slab of SrAu₂O₄ carries a field, by which its levels are put 0.14 eV lower at the interface than in its middle. The values are less sure for that.", "Alone, the slab of SrAu₂O₄ has states deep in its gap, as a face that isn't fully reconstructed does. Its bare levels, the dipole and the work may therefore be far from a real surface's, and so may the line-up where the crystals hardly bond.", "The joined cell has rearranged, moving an atom of O in SrAu₂O₄ by 1.6 Å and an atom of Cl in SrCl₂ by 1.2 Å, and another search could end elsewhere."]}, "run_times": ["structure search with the learned potential PET-MAD and D3 (186 atoms): 515 s on 16 vCPUs (AMD EPYC).", "r²SCAN+rVV10 potentials and edges of a bulk crystal in our DFT code, 2 runs (3 to 14 atoms): 4 to 7 s each on 16 vCPUs (AMD EPYC).", "HSE06 band edges of a bulk crystal in our DFT code, 2 runs (3 to 14 atoms): 5 to 14 s each on 16 vCPUs (AMD EPYC).", "r²SCAN+rVV10 relaxation of a slab in our DFT code, 3 runs (60 to 186 atoms): 31 to 785 s each on 16 vCPUs (AMD EPYC).", "r²SCAN+rVV10 single point of a slab in our DFT code, 3 runs (60 to 186 atoms): 23 to 329 s each on 16 vCPUs (AMD EPYC)."]}